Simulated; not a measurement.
{"material": "R-3m RbTmO₂(0001) on R-3m BaSiF₆(11-20)", "family": "junctions of semiconductors and insulators", "design": {"substrate": "BaSiF6", "film": "RbTmO2", "fit": 1}, "method": "One abrupt interface between two stoichiometric slabs in vacuum, at 0 K, with the film strained to the substrate. Indices are on the axes of each space group's standard setting. Each crystal was relaxed beforehand in r²SCAN+rVV10 in VASP. The learned potential PET-MAD ranked its faces and endings, and with D3 chose the arrangement, and but for magnetic metals and some other magnets set the film's thinning and inner displacements and each slab's far face, which DFT holds as they are. r²SCAN+rVV10 in our DFT code (PAW, 480 eV, dipole correction) relaxed up to 6 Å on each side of the interface, and the same atoms of each slab alone, for up to three pairs of endings. The values are those of the pair with the highest work of separation less the cost of its two cuts, which is the potential's less what the bare slabs gain in DFT. Band edges are those of the unstrained bulk crystals in HSE06, plus any spin–orbit shift from r²SCAN in VASP, lined up by the atoms' potentials in each slab's middle, and followed to the interface along any field there.", "check_against_measurements": {"summary": "The valence offsets were compared with published measurements on 103 pairs, whatever face was measured, and the conduction offsets on 40, many of them derived from measured gaps. They were 0.91 and 0.93 eV off (root mean square). Half of the valence offsets were within 0.38 eV, but 19 missed by over 1 eV, and the worst by 3.9 eV. Sorted afterwards, those with a face that is said to be made neutral by a partly filled plane, or with a warning of a field, did no better than predicting no change, and those with a gap of over 6 eV were about 1.2 eV off. The work and the dipole are unchecked. About a fifth of the library was added after this comparison: most of its magnets, ordered alloys and semimetals, every crystal of over 24 atoms, and those with Pr, Nd or a noble gas.", "properties": {"valence offset": {"bar": "missed, with a mean error in a change of 0.92 eV, against a bar of 0.35 and 1.76 for predicting no change", "least_change_taken_as_resolved": "0.95 eV"}, "conduction offset": {"bar": "missed, with a mean error in a change of 0.70 eV, against a bar of 0.35 and 1.42 for predicting no change", "least_change_taken_as_resolved": "0.95 eV"}}}, "known_limit": "Where our DFT code holds a lanthanide's 4f shell in the core, it uses pslibrary's PAW files with an added f projector. That projector was set by agreement with VASP, so a repeat in VASP isn't wholly independent.", "warnings": ["The 4f electrons of Tm are held in the core, as for a trivalent atom, by pslibrary's PAW files with an added f projector that was set by agreement with VASP.", "Nothing tests how far the two crystals would react in time, or whether this interface could be grown. Other faces, endings or oxygen contents can give very different values."], "caution": "Some of these results are doubtful; see the notes after them.", "substrate": {"formula": "BaSiF6", "space_group": "R-3m", "lattice_lengths_A": [7.131, 7.131, 6.939], "face": "(11-20)", "cells_in_the_ending": 1, "outer_planes_before_relaxing": "F₂, BaSiF₂ at 1.2 Å, F₂ at 2.4 Å", "on_the_relaxed_bare_face": "each element's outermost atom lies at a depth of 0.0 Å for F, 1.1 Å for Si and 1.3 Å for Ba", "hse06_gap_eV": 10.32, "r2scan_rvv10_gap_without_spin_orbit_coupling_eV": 8.84, "spin_orbit_coupling_included": true, "bare_ionisation_energy_eV": 10.5, "bare_electron_affinity_eV": 0.18}, "film": {"formula": "RbTmO2", "space_group": "R-3m", "lattice_lengths_A": [3.403, 3.403, 19.381], "face": "(0001)", "cells_in_the_ending": 2, "outer_planes_before_relaxing": "Rb, O₂ at 2.1 Å", "on_the_relaxed_bare_face": "each element's outermost atom lies at a depth of 0.0 Å for Rb, 1.8 Å for O and 2.8 Å for Tm", "note": "The lattice lengths are the unstrained crystal's, and the bare levels the strained film's.", "hse06_gap_eV": 5.12, "r2scan_rvv10_gap_without_spin_orbit_coupling_eV": 4.12, "spin_orbit_coupling_included": true, "bare_ionisation_energy_eV": 2.4, "bare_electron_affinity_eV": -2.72}, "fit": "8 cells of RbTmO₂(0001) on 3 of BaSiF₆(11-20), with [1-210] along [0001], in 85.7 Å² and 240 atoms; the film is strained by +4.8% and +1.9% in the plane and −2.1% along its normal", "values": {"valence_offset_eV": 7.97, "conduction_offset_eV": 2.77, "work_of_separation_J_per_m2": 0.21, "shortest_distance_across_A": 2.9, "interface_dipole_eV": -0.12, "alignment": "staggered (type II), with the lower conduction edge in BaSiF₆ and the higher valence edge in RbTmO₂"}, "standard_errors": {}, "definitions": {"valence_offset_eV": "The film's valence edge less the substrate's.", "conduction_offset_eV": "The film's conduction edge less the substrate's.", "work_of_separation_J_per_m2": "The energy to part the interface into two relaxed slabs, with the film still strained.", "shortest_distance_across_A": "The shortest distance between an atom of the substrate and one of the film.", "interface_dipole_eV": "How far joining raises the film's levels against the substrate's, from where a common vacuum level puts them."}, "search": ["the learned potential PET-MAD, with D3's dispersion, relaxed 32 placings, and has a work of separation of 0.59 J/m² for this one", "BaSiF₆ ends, before relaxing and in one cell of its face, in F₂, BaSiF₂ at 1.2 Å, F₂ at 2.4 Å", "RbTmO₂(0001) is made neutral by a partly filled outer plane, and ends, before relaxing and in 2 cells of its face, in Rb, O₂ at 2.1 Å", "the potential has no spin, and was given Y in place of Tm"], "other_endings": [], "bonding": "shortest distance across 2.90 Å (Rb–F, the film's atom first); contacts within 1.17 times their covalent radii and 0.7 Å of both atoms' shortest: Rb–F 5.8 per nm² at 2.90–3.15 Å", "structure": {"cell_A": [[3.398, 6.049, 0.0], [-10.769, 6.049, 0.0], [0.0, 0.0, 56.0]], "symbols": "F F Ba Si F F F F F F Ba Si F F F F F F Ba Si F F F F F F Ba Si F F F F F F Ba Si F F F F F F Ba Si F F F F F F Ba Si F F F F F F Ba Si F F F F F F Ba Si F F F F F F Ba Si F F F F F F Ba Si F F F F F F Ba Si F F F F F F Ba Si F F F F F F Ba Si F F F F F F Ba Si F F F F F F Ba Si F F F F F F Ba Si F F F F F F Ba Si F F F F Rb O O Tm Tm O O Rb Rb O O Tm Tm O O Rb Rb O O Tm Tm O O Rb Rb O O Tm Tm O O Rb Rb O O Tm Tm O O Rb Rb O O Tm Tm O O Rb Rb O O Tm Tm O O Rb Rb O O Tm Tm O O Rb Rb O O Tm Tm O O Rb Rb O O Tm Tm O O Rb Rb O O Tm Tm O O Rb Rb O O Tm Tm O O Rb", "substrate_atoms": 144, "positions_from_the_learned_potential_A": [[-2.64, 6.67, 7.14], [-9.46, 5.42, 7.14], [-5.38, 3.02, 8.42], [-8.41, 6.05, 8.27], [-7.62, 4.52, 8.29], [-4.47, 7.57, 8.3], [-9.45, 5.48, 9.51], [-2.63, 6.62, 9.5], [-3.26, 9.61, 10.76], [-5.43, 8.54, 10.76], [-6.05, 6.05, 11.9], [-4.35, 9.07, 11.96], [-3.64, 7.54, 11.95], [-5.05, 10.61, 11.95], [-5.43, 8.54, 13.14], [-3.26, 9.61, 13.14], [-2.6, 6.58, 14.33], [-9.49, 5.51, 14.33], [-1.99, 9.07, 15.51], [-8.41, 6.05, 15.51], [-7.7, 4.51, 15.51], [-4.39, 7.59, 15.51], [-9.49, 5.51, 16.7], [-2.6, 6.58, 16.7], [-3.26, 9.61, 17.89], [-5.43, 8.54, 17.89], [-6.05, 6.05, 19.08], [-4.35, 9.07, 19.08], [-3.64, 7.53, 19.08], [-5.05, 10.62, 19.08], [-5.43, 8.54, 20.27], [-3.26, 9.61, 20.27], [-2.6, 6.58, 21.46], [-9.49, 5.51, 21.46], [-1.98, 9.06, 22.55], [-8.4, 6.04, 22.62], [-7.68, 4.51, 22.66], [-4.4, 7.57, 22.69], [-9.46, 5.46, 23.85], [-2.59, 6.58, 23.83], [-3.32, 9.63, 25.17], [-5.45, 8.54, 25.2], [-6.05, 6.04, 26.05], [-4.34, 9.04, 26.39], [-3.58, 7.5, 26.31], [-5.11, 10.58, 26.48], [-5.36, 8.39, 27.56], [-3.26, 9.59, 27.55], [-7.36, 6.67, 7.14], [-0.02, 5.42, 7.14], [-6.71, 9.07, 8.42], [1.04, 6.05, 8.27], [1.83, 4.52, 8.29], [-9.19, 7.57, 8.3], [-0.01, 5.48, 9.51], [-7.35, 6.62, 9.5], [-7.99, 9.61, 10.76], [0.62, 2.49, 10.76], [-7.37, 12.1, 11.9], [-9.07, 9.07, 11.96], [-8.37, 7.54, 11.95], [1.0, 4.56, 11.95], [0.61, 2.49, 13.14], [-7.98, 9.61, 13.14], [-7.32, 6.58, 14.33], [-0.05, 5.51, 14.33], [-6.71, 9.07, 15.51], [1.04, 6.05, 15.51], [1.74, 4.51, 15.51], [-9.11, 7.59, 15.51], [-0.05, 5.51, 16.7], [-7.32, 6.58, 16.7], [-7.98, 9.61, 17.89], [0.61, 2.49, 17.89], [-7.37, 12.1, 19.08], [-9.07, 9.07, 19.08], [-8.36, 7.53, 19.08], [0.99, 4.57, 19.08], [0.61, 2.49, 20.27], [-7.98, 9.61, 20.27], [-7.32, 6.58, 21.46], [-0.05, 5.51, 21.46], [-6.71, 9.06, 22.55], [1.05, 6.03, 22.62], [1.76, 4.51, 22.65], [-9.13, 7.56, 22.7], [-0.01, 5.47, 23.85], [-7.32, 6.59, 23.84], [-8.1, 9.62, 25.13], [0.54, 2.51, 25.35], [-10.74, 6.04, 26.04], [-9.05, 9.1, 26.44], [-8.31, 7.55, 26.39], [0.97, 4.6, 26.5], [0.8, 2.51, 27.74], [-7.86, 9.72, 27.47], [2.08, 6.67, 7.14], [-4.74, 5.42, 7.14], [-0.66, 3.02, 8.42], [-3.68, 6.05, 8.27], [-2.9, 4.52, 8.29], [0.25, 7.57, 8.3], [-4.73, 5.48, 9.51], [2.09, 6.62, 9.5], [-1.94, 3.56, 10.76], [-4.11, 2.49, 10.76], [-1.32, 6.05, 11.9], [-3.02, 3.02, 11.96], [-2.32, 1.49, 11.95], [-3.72, 4.56, 11.95], [-4.11, 2.49, 13.14], [-1.94, 3.56, 13.14], [2.12, 6.58, 14.33], [-4.77, 5.51, 14.33], [-0.66, 3.02, 15.51], [-3.69, 6.05, 15.51], [-2.98, 4.51, 15.51], [0.33, 7.59, 15.51], [-4.77, 5.51, 16.7], [2.12, 6.58, 16.7], [-1.94, 3.56, 17.89], [-4.11, 2.49, 17.89], [-1.32, 6.05, 19.08], [-3.02, 3.02, 19.08], [-2.32, 1.48, 19.08], [-3.73, 4.57, 19.08], [-4.11, 2.49, 20.27], [-1.94, 3.56, 20.27], [2.12, 6.58, 21.46], [-4.77, 5.51, 21.46], [-0.66, 3.02, 22.55], [-3.68, 6.04, 22.62], [-2.96, 4.51, 22.65], [0.33, 7.56, 22.7], [-4.74, 5.48, 23.85], [2.14, 6.58, 23.83], [-2.04, 3.6, 25.12], [-4.14, 2.44, 25.16], [-1.32, 6.02, 26.04], [-3.05, 2.99, 26.34], [-2.24, 1.48, 26.3], [-3.87, 4.5, 26.42], [-4.04, 2.33, 27.53], [-1.99, 3.61, 27.49], [-4.73, 9.75, 48.86], [-8.17, 5.53, 46.93], [-2.93, 8.68, 47.04], [-4.68, 7.58, 45.95], [-6.38, 4.59, 45.82], [-4.73, 9.58, 44.71], [-6.43, 6.63, 44.76], [-2.95, 8.62, 42.67], [-8.19, 5.6, 42.67], [-6.39, 4.59, 40.58], [-4.69, 7.61, 40.58], [-6.44, 6.6, 39.5], [-4.74, 9.63, 39.5], [-2.95, 8.62, 38.42], [-8.19, 5.6, 38.42], [-4.7, 7.61, 36.34], [-6.39, 4.59, 36.34], [-4.76, 9.66, 34.37], [-2.92, 6.58, 34.31], [-8.2, 5.62, 33.1], [-2.96, 8.61, 33.19], [-4.72, 7.68, 32.12], [-6.41, 4.54, 32.03], [-4.79, 9.59, 30.13], [-4.58, 3.7, 48.86], [-4.62, 5.53, 46.93], [-2.79, 2.63, 47.04], [-1.14, 7.58, 45.95], [-2.84, 4.59, 45.82], [-4.58, 3.54, 44.71], [-2.89, 6.63, 44.76], [-2.8, 2.57, 42.67], [-4.65, 5.6, 42.67], [-2.85, 4.59, 40.58], [-1.15, 7.61, 40.58], [-2.9, 6.6, 39.5], [-4.6, 3.58, 39.5], [-2.81, 2.57, 38.42], [-4.65, 5.6, 38.42], [-1.15, 7.61, 36.34], [-2.85, 4.59, 36.34], [-4.62, 3.61, 34.36], [0.62, 6.59, 34.32], [-4.66, 5.62, 33.08], [-2.82, 2.56, 33.2], [-1.17, 7.68, 32.11], [-2.86, 4.53, 32.02], [-4.61, 3.54, 30.1], [-1.04, 3.7, 48.86], [-1.08, 5.53, 46.93], [0.75, 2.63, 47.04], [-0.99, 1.53, 45.95], [0.7, 4.59, 45.82], [-1.04, 3.54, 44.71], [0.66, 6.63, 44.76], [0.74, 2.57, 42.67], [-1.11, 5.6, 42.67], [0.69, 4.59, 40.58], [-1.01, 1.56, 40.58], [0.64, 6.6, 39.5], [-1.06, 3.58, 39.5], [0.73, 2.57, 38.42], [-1.11, 5.6, 38.42], [-1.01, 1.56, 36.34], [0.69, 4.59, 36.34], [-1.08, 3.61, 34.37], [-10.0, 6.58, 34.34], [-1.12, 5.62, 33.08], [0.73, 2.56, 33.23], [-1.02, 1.62, 32.14], [0.68, 4.53, 32.06], [-1.03, 3.42, 30.14], [-8.27, 9.75, 48.86], [2.46, 5.53, 46.93], [-6.48, 8.68, 47.04], [-8.22, 7.58, 45.95], [-6.52, 10.64, 45.82], [-8.27, 9.58, 44.71], [-9.97, 6.63, 44.76], [-6.49, 8.62, 42.67], [2.44, 5.6, 42.67], [-6.54, 10.64, 40.58], [-8.23, 7.61, 40.58], [-9.98, 6.6, 39.5], [-8.28, 9.63, 39.5], [-6.49, 8.62, 38.42], [2.43, 5.6, 38.42], [-8.24, 7.61, 36.34], [-6.54, 10.64, 36.34], [-8.3, 9.66, 34.39], [-6.45, 6.58, 34.33], [2.42, 5.62, 33.1], [-6.5, 8.61, 33.21], [-8.27, 7.67, 32.15], [-6.56, 10.58, 32.04], [-8.31, 9.52, 30.18]], "relaxed_positions_A": [[-2.64, 6.67, 7.14], [-9.46, 5.42, 7.14], [-5.38, 3.02, 8.42], [-8.41, 6.05, 8.27], [-7.62, 4.52, 8.29], [-4.47, 7.57, 8.3], [-9.45, 5.48, 9.51], [-2.63, 6.62, 9.5], [-3.26, 9.61, 10.76], [-5.43, 8.54, 10.76], [-6.05, 6.05, 11.9], [-4.35, 9.07, 11.96], [-3.64, 7.54, 11.95], [-5.05, 10.61, 11.95], [-5.43, 8.54, 13.14], [-3.26, 9.61, 13.14], [-2.6, 6.58, 14.33], [-9.49, 5.51, 14.33], [-1.99, 9.07, 15.51], [-8.41, 6.05, 15.51], [-7.7, 4.51, 15.51], [-4.39, 7.59, 15.51], [-9.49, 5.51, 16.7], [-2.6, 6.58, 16.7], [-3.26, 9.61, 17.89], [-5.43, 8.54, 17.89], [-6.05, 6.05, 19.08], [-4.35, 9.07, 19.08], [-3.64, 7.53, 19.08], [-5.05, 10.62, 19.08], [-5.43, 8.54, 20.27], [-3.26, 9.61, 20.27], [-2.6, 6.58, 21.46], [-9.49, 5.51, 21.46], [-1.99, 9.08, 22.67], [-8.41, 6.05, 22.64], [-7.71, 4.51, 22.64], [-4.39, 7.59, 22.64], [-9.49, 5.52, 23.83], [-2.6, 6.59, 23.83], [-3.29, 9.67, 25.05], [-5.39, 8.54, 25.04], [-6.04, 6.07, 26.19], [-4.34, 9.09, 26.27], [-3.56, 7.57, 26.24], [-5.11, 10.63, 26.28], [-5.4, 8.48, 27.4], [-3.28, 9.69, 27.42], [-7.36, 6.67, 7.14], [-0.02, 5.42, 7.14], [-6.71, 9.07, 8.42], [1.04, 6.05, 8.27], [1.83, 4.52, 8.29], [-9.19, 7.57, 8.3], [-0.01, 5.48, 9.51], [-7.35, 6.62, 9.5], [-7.99, 9.61, 10.76], [0.62, 2.49, 10.76], [-7.37, 12.1, 11.9], [-9.07, 9.07, 11.96], [-8.37, 7.54, 11.95], [1.0, 4.56, 11.95], [0.61, 2.49, 13.14], [-7.98, 9.61, 13.14], [-7.32, 6.58, 14.33], [-0.05, 5.51, 14.33], [-6.71, 9.07, 15.51], [1.04, 6.05, 15.51], [1.74, 4.51, 15.51], [-9.11, 7.59, 15.51], [-0.05, 5.51, 16.7], [-7.32, 6.58, 16.7], [-7.98, 9.61, 17.89], [0.61, 2.49, 17.89], [-7.37, 12.1, 19.08], [-9.07, 9.07, 19.08], [-8.36, 7.53, 19.08], [0.99, 4.57, 19.08], [0.61, 2.49, 20.27], [-7.98, 9.61, 20.27], [-7.32, 6.58, 21.46], [-0.05, 5.51, 21.46], [-6.71, 9.08, 22.67], [1.04, 6.05, 22.64], [1.74, 4.51, 22.64], [-9.11, 7.59, 22.65], [-0.03, 5.51, 23.84], [-7.32, 6.58, 23.83], [-8.04, 9.67, 25.0], [0.62, 2.5, 25.07], [-10.75, 6.09, 26.19], [-9.05, 9.11, 26.25], [-8.29, 7.57, 26.22], [0.94, 4.59, 26.25], [0.71, 2.46, 27.43], [-7.95, 9.72, 27.34], [2.08, 6.67, 7.14], [-4.74, 5.42, 7.14], [-0.66, 3.02, 8.42], [-3.68, 6.05, 8.27], [-2.9, 4.52, 8.29], [0.25, 7.57, 8.3], [-4.73, 5.48, 9.51], [2.09, 6.62, 9.5], [-1.94, 3.56, 10.76], [-4.11, 2.49, 10.76], [-1.32, 6.05, 11.9], [-3.02, 3.02, 11.96], [-2.32, 1.49, 11.95], [-3.72, 4.56, 11.95], [-4.11, 2.49, 13.14], [-1.94, 3.56, 13.14], [2.12, 6.58, 14.33], [-4.77, 5.51, 14.33], [-0.66, 3.02, 15.51], [-3.69, 6.05, 15.51], [-2.98, 4.51, 15.51], [0.33, 7.59, 15.51], [-4.77, 5.51, 16.7], [2.12, 6.58, 16.7], [-1.94, 3.56, 17.89], [-4.11, 2.49, 17.89], [-1.32, 6.05, 19.08], [-3.02, 3.02, 19.08], [-2.32, 1.48, 19.08], [-3.73, 4.57, 19.08], [-4.11, 2.49, 20.27], [-1.94, 3.56, 20.27], [2.12, 6.58, 21.46], [-4.77, 5.51, 21.46], [-0.67, 3.03, 22.67], [-3.68, 6.05, 22.64], [-2.99, 4.51, 22.62], [0.33, 7.59, 22.64], [-4.77, 5.52, 23.83], [2.13, 6.58, 23.83], [-1.97, 3.62, 25.03], [-4.08, 2.48, 25.03], [-1.32, 6.07, 26.18], [-3.02, 3.04, 26.25], [-2.23, 1.52, 26.23], [-3.81, 4.56, 26.25], [-4.07, 2.42, 27.39], [-1.96, 3.66, 27.38], [-4.74, 9.67, 48.77], [-8.18, 5.45, 46.83], [-2.95, 8.61, 46.94], [-4.69, 7.51, 45.86], [-6.4, 4.51, 45.72], [-4.74, 9.51, 44.61], [-6.44, 6.56, 44.66], [-2.96, 8.55, 42.57], [-8.2, 5.52, 42.57], [-6.41, 4.51, 40.48], [-4.71, 7.54, 40.48], [-6.46, 6.53, 39.41], [-4.76, 9.56, 39.41], [-2.97, 8.55, 38.33], [-8.21, 5.52, 38.33], [-4.71, 7.54, 36.24], [-6.41, 4.51, 36.24], [-4.77, 9.59, 34.18], [-2.92, 6.5, 34.12], [-8.22, 5.55, 33.01], [-2.97, 8.54, 33.12], [-4.73, 7.6, 32.05], [-6.42, 4.45, 31.94], [-4.78, 9.45, 30.18], [-4.6, 3.62, 48.77], [-4.64, 5.45, 46.83], [-2.81, 2.56, 46.94], [-1.15, 7.51, 45.86], [-2.85, 4.51, 45.72], [-4.6, 3.46, 44.61], [-2.9, 6.56, 44.66], [-2.82, 2.5, 42.57], [-4.66, 5.52, 42.57], [-2.87, 4.51, 40.48], [-1.17, 7.54, 40.48], [-2.92, 6.53, 39.41], [-4.61, 3.51, 39.41], [-2.82, 2.5, 38.33], [-4.67, 5.52, 38.33], [-1.17, 7.54, 36.24], [-2.87, 4.51, 36.24], [-4.63, 3.54, 34.17], [0.61, 6.5, 34.12], [-4.68, 5.55, 33.0], [-2.83, 2.49, 33.12], [-1.18, 7.6, 32.04], [-2.87, 4.44, 31.93], [-4.63, 3.4, 30.16], [-1.06, 3.62, 48.77], [-1.1, 5.45, 46.83], [0.74, 2.56, 46.94], [-1.01, 1.46, 45.86], [0.69, 4.51, 45.72], [-1.06, 3.46, 44.61], [0.64, 6.56, 44.66], [0.72, 2.5, 42.57], [-1.12, 5.52, 42.57], [0.68, 4.51, 40.48], [-1.02, 1.49, 40.48], [0.63, 6.53, 39.41], [-1.07, 3.51, 39.41], [0.72, 2.5, 38.33], [-1.12, 5.52, 38.33], [-1.02, 1.49, 36.24], [0.67, 4.51, 36.24], [-1.09, 3.54, 34.17], [-10.01, 6.5, 34.14], [-1.14, 5.55, 33.0], [0.71, 2.48, 33.14], [-1.04, 1.54, 32.06], [0.67, 4.44, 31.95], [-1.06, 3.35, 30.18], [-8.28, 9.67, 48.77], [2.44, 5.45, 46.83], [-6.49, 8.61, 46.94], [-8.23, 7.51, 45.86], [-6.54, 10.56, 45.72], [-8.28, 9.51, 44.61], [-9.98, 6.56, 44.66], [-6.5, 8.55, 42.57], [2.42, 5.52, 42.57], [-6.55, 10.56, 40.48], [-8.25, 7.54, 40.48], [-10.0, 6.53, 39.41], [-8.3, 9.56, 39.41], [-6.51, 8.55, 38.33], [2.42, 5.52, 38.33], [-8.25, 7.54, 36.24], [-6.55, 10.56, 36.24], [-8.31, 9.59, 34.18], [-6.46, 6.5, 34.13], [2.41, 5.55, 33.01], [-6.51, 8.53, 33.13], [-8.27, 7.59, 32.07], [-6.56, 10.5, 31.96], [-8.32, 9.41, 30.2]], "largest_force_eV_per_A": 0.199}, "notes_on_the_results": {"warnings": ["In the slab of RbTmO₂, the elements' potentials have shifted from the bulk's by amounts that differ by 0.52 eV, and their mean places its edges.", "Alone, the slab of RbTmO₂ has states deep in its gap, as a face that isn't fully reconstructed does. Its bare levels, the dipole and the work may therefore be far from a real surface's, and so may the line-up where the crystals hardly bond."]}, "run_times": ["structure search with the learned potential PET-MAD and D3 (240 atoms): 1,015 s on 16 vCPUs (AMD EPYC).", "r²SCAN+rVV10 potentials and edges of a bulk crystal in our DFT code, 2 runs (4 to 8 atoms): 5 to 7 s each on 16 vCPUs (AMD EPYC, Intel Xeon).", "HSE06 band edges of a bulk crystal in our DFT code (8 atoms): 8 s on 16 vCPUs (AMD EPYC).", "HSE06 band edges of a bulk crystal in our DFT code (4 atoms): 40 s on 16 vCPUs (AMD EPYC).", "r²SCAN+rVV10 relaxation of a slab in our DFT code (240 atoms): 6,912 s on 16 vCPUs (Intel Xeon).", "r²SCAN+rVV10 relaxation of a slab in our DFT code, 3 runs (96 to 240 atoms): 59 to 1,314 s each on 16 vCPUs (AMD EPYC, Intel Xeon).", "r²SCAN+rVV10 single point of a slab in our DFT code, 3 runs (96 to 240 atoms): 25 to 450 s each on 16 vCPUs (AMD EPYC, Intel Xeon)."]}